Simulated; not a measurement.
{"material": "I4/mmm Rb₂CaH₄(001) on I-42m Cu₂CdSnTe₄(001)", "family": "junctions of semiconductors and insulators", "design": {"substrate": "Cu2CdSnTe4", "film": "Rb2CaH4", "fit": 1}, "method": "One abrupt interface between two stoichiometric slabs in vacuum, at 0 K, with the film strained to the substrate. Indices are on the axes of each space group's standard setting. Each crystal was relaxed beforehand in r²SCAN+rVV10 in VASP. The learned potential PET-MAD ranked its faces and endings, and with D3 chose the arrangement, and but for magnetic metals and some other magnets set the film's thinning and inner displacements and each slab's far face, which DFT holds as they are. r²SCAN+rVV10 in our DFT code (PAW, 480 eV, dipole correction) relaxed up to 6 Å on each side of the interface, and the same atoms of each slab alone, for up to three pairs of endings. The values are those of the pair with the highest work of separation less the cost of its two cuts, which is the potential's less what the bare slabs gain in DFT. Band edges are those of the unstrained bulk crystals in HSE06, plus any spin–orbit shift from r²SCAN in VASP, lined up by the atoms' potentials in each slab's middle, and followed to the interface along any field there.", "check_against_measurements": {"summary": "The valence offsets were compared with published measurements on 103 pairs, whatever face was measured, and the conduction offsets on 40, many of them derived from measured gaps. They were 0.91 and 0.93 eV off (root mean square). Half of the valence offsets were within 0.38 eV, but 19 missed by over 1 eV, and the worst by 3.9 eV. Sorted afterwards, those with a face that is said to be made neutral by a partly filled plane, or with a warning of a field, did no better than predicting no change, and those with a gap of over 6 eV were about 1.2 eV off. The work and the dipole are unchecked. About a fifth of the library was added after this comparison: most of its magnets, ordered alloys and semimetals, every crystal of over 24 atoms, and those with Pr, Nd or a noble gas.", "properties": {"valence offset": {"bar": "missed, with a mean error in a change of 0.92 eV, against a bar of 0.35 and 1.76 for predicting no change", "least_change_taken_as_resolved": "0.95 eV"}, "conduction offset": {"bar": "missed, with a mean error in a change of 0.70 eV, against a bar of 0.35 and 1.42 for predicting no change", "least_change_taken_as_resolved": "0.95 eV"}}}, "warnings": ["Spin–orbit coupling may close or invert Cu₂CdSnTe₄'s gap, which these edges don't allow for, so they may be out by a few tenths of an eV.", "Nothing tests how far the two crystals would react in time, or whether this interface could be grown. Other faces, endings or oxygen contents can give very different values."], "caution": "Some of these results are doubtful; see the notes after them.", "substrate": {"formula": "Cu2CdSnTe4", "space_group": "I-42m", "lattice_lengths_A": [6.214, 6.214, 12.35], "face": "(001)", "cells_in_the_ending": 1, "outer_planes_before_relaxing": "Cu, Te₂ at 1.3 Å (the cut goes through a plane of Cu₂, and leaves it partly filled, with Cu)", "on_the_relaxed_bare_face": "each element's outermost atom lies at a depth of 0.0 Å for Te, 0.0 Å for Cu, 1.7 Å for Cd and 1.8 Å for Sn", "hse06_gap_eV": 0.51, "r2scan_rvv10_gap_without_spin_orbit_coupling_eV": 0.17, "spin_orbit_coupling_included": true, "bare_ionisation_energy_eV": 4.87, "bare_electron_affinity_eV": 4.36}, "film": {"formula": "Rb2CaH4", "space_group": "I4/mmm", "lattice_lengths_A": [4.459, 4.459, 14.713], "face": "(001)", "cells_in_the_ending": 1, "outer_planes_before_relaxing": "RbH, CaH₂ at 2.3 Å", "on_the_relaxed_bare_face": "each element's outermost atom lies at a depth of 0.0 Å for H, 0.1 Å for Rb and 2.3 Å for Ca", "note": "The lattice lengths are the unstrained crystal's, and the bare levels the strained film's.", "hse06_gap_eV": 4.43, "r2scan_rvv10_gap_without_spin_orbit_coupling_eV": 3.72, "spin_orbit_coupling_included": true, "bare_ionisation_energy_eV": 4.73, "bare_electron_affinity_eV": 0.3}, "fit": "2 cells of Rb₂CaH₄(001) on 1 of Cu₂CdSnTe₄(001), with [110] along [100], in 38.6 Å² and 74 atoms; the film is strained by −1.5% and −1.5% in the plane and +0.7% along its normal", "values": {"valence_offset_eV": -1.82, "conduction_offset_eV": 2.09, "work_of_separation_J_per_m2": 0.57, "shortest_distance_across_A": 1.6, "interface_dipole_eV": -1.96, "alignment": "straddling (type I), with the lower conduction edge in Cu₂CdSnTe₄ and the higher valence edge in Cu₂CdSnTe₄"}, "standard_errors": {}, "definitions": {"valence_offset_eV": "The film's valence edge less the substrate's.", "conduction_offset_eV": "The film's conduction edge less the substrate's.", "work_of_separation_J_per_m2": "The energy to part the interface into two relaxed slabs, with the film still strained.", "shortest_distance_across_A": "The shortest distance between an atom of the substrate and one of the film.", "interface_dipole_eV": "How far joining raises the film's levels against the substrate's, from where a common vacuum level puts them."}, "search": ["the learned potential PET-MAD, with D3's dispersion, relaxed 32 placings, and has a work of separation of 0.66 J/m² for this one", "Cu₂CdSnTe₄ ends, before relaxing and in one cell of its face, in Cu, Te₂ at 1.3 Å (the cut goes through a plane of Cu₂, and leaves it partly filled, with Cu)", "Rb₂CaH₄ ends, before relaxing and in one cell of its face, in RbH, CaH₂ at 2.3 Å"], "other_endings": [], "bonding": "shortest distance across 1.60 Å (H–Cu, the film's atom first); contacts within 1.17 times their covalent radii and 0.7 Å of both atoms' shortest: H–Cu 2.6 per nm² at 1.60 Å, Rb–Te 10.4 per nm² at 3.67–3.76 Å", "structure": {"cell_A": [[6.214, 0.0, 0.0], [0.0, 6.214, 0.0], [0.0, 0.0, 57.6]], "symbols": "Cu Te Te Cd Sn Te Te Cu Cu Te Te Cd Sn Te Te Cu Cu Te Te Cd Sn Te Te Cu Cu Te Te Cd Sn Te Te Cu H Rb Ca H H Rb H H Rb Ca H H Rb H H Rb Ca H H Rb H H Rb Ca H H Rb H H Rb Ca H H Rb H H Rb Ca H H Rb H", "substrate_atoms": 32, "positions_from_the_learned_potential_A": [[3.11, 0.03, 6.62], [4.88, 1.68, 6.62], [1.37, 4.56, 6.62], [3.1, 3.1, 8.32], [6.21, 6.21, 8.4], [1.55, 1.54, 10.13], [4.66, 4.67, 10.13], [0.0, 3.11, 11.46], [3.11, 0.0, 11.46], [1.57, 4.65, 12.79], [4.65, 1.57, 12.79], [0.0, 0.0, 14.55], [3.11, 3.11, 14.55], [4.65, 4.65, 16.3], [1.57, 1.57, 16.3], [3.11, 0.0, 17.63], [0.0, 3.11, 17.63], [4.67, 1.54, 18.97], [1.54, 4.67, 18.97], [3.11, 3.11, 20.72], [0.0, 0.0, 20.72], [1.54, 1.54, 22.48], [4.67, 4.67, 22.48], [0.0, 3.11, 23.81], [3.11, 0.0, 23.81], [1.56, 4.66, 25.14], [4.66, 1.55, 25.14], [6.2, 6.2, 26.92], [3.1, 3.09, 26.87], [4.56, 4.67, 28.64], [1.62, 1.54, 28.64], [6.18, 3.09, 29.82], [3.07, 6.18, 50.98], [3.06, 3.07, 50.89], [3.06, 6.19, 48.69], [4.61, 1.53, 48.67], [1.5, 1.52, 48.67], [3.06, 3.08, 46.49], [3.06, 6.19, 46.38], [3.06, 3.08, 43.59], [3.06, 6.18, 43.48], [3.06, 3.08, 41.28], [1.51, 1.52, 41.28], [4.61, 1.52, 41.28], [3.06, 6.18, 39.09], [3.06, 3.08, 38.97], [3.06, 6.18, 36.19], [3.06, 3.08, 36.07], [3.06, 6.19, 33.87], [1.49, 4.62, 33.9], [4.62, 4.62, 33.91], [3.07, 3.09, 31.62], [3.06, 6.18, 31.7], [6.17, 3.07, 50.98], [6.17, 6.18, 50.89], [6.17, 3.08, 48.69], [1.51, 4.63, 48.67], [4.61, 4.63, 48.67], [6.16, 6.18, 46.49], [6.17, 3.08, 46.38], [6.17, 6.18, 43.59], [6.16, 3.08, 43.48], [6.16, 6.18, 41.28], [4.62, 4.63, 41.28], [1.5, 4.63, 41.28], [6.16, 3.08, 39.09], [6.17, 6.19, 38.97], [6.17, 3.08, 36.19], [6.16, 6.18, 36.07], [6.16, 3.08, 33.92], [4.63, 1.53, 33.91], [1.49, 1.54, 33.91], [6.17, 6.19, 31.61], [6.18, 3.08, 31.43]], "relaxed_positions_A": [[3.11, 0.03, 6.62], [4.88, 1.68, 6.62], [1.37, 4.56, 6.62], [3.1, 3.1, 8.32], [6.21, 6.21, 8.4], [1.55, 1.54, 10.13], [4.66, 4.67, 10.13], [0.0, 3.11, 11.46], [3.11, 0.0, 11.46], [1.57, 4.65, 12.79], [4.65, 1.57, 12.79], [0.0, 0.0, 14.55], [3.11, 3.11, 14.55], [4.65, 4.65, 16.3], [1.57, 1.57, 16.3], [3.11, 0.0, 17.63], [0.0, 3.11, 17.63], [4.67, 1.54, 18.97], [1.54, 4.67, 18.97], [3.11, 3.11, 20.72], [0.0, 0.0, 20.72], [1.54, 1.54, 22.48], [4.67, 4.67, 22.48], [0.0, 3.11, 23.81], [3.11, 0.0, 23.81], [1.55, 4.66, 25.14], [4.66, 1.55, 25.14], [6.2, 6.2, 26.93], [3.09, 3.1, 26.85], [4.55, 4.66, 28.63], [1.63, 1.54, 28.63], [6.19, 3.09, 29.81], [3.07, 6.18, 51.0], [3.06, 3.07, 50.91], [3.07, 6.19, 48.7], [4.62, 1.53, 48.68], [1.51, 1.52, 48.69], [3.06, 3.08, 46.51], [3.06, 6.19, 46.4], [3.06, 3.08, 43.61], [3.06, 6.19, 43.49], [3.06, 3.08, 41.3], [1.51, 1.52, 41.3], [4.61, 1.53, 41.3], [3.06, 6.19, 39.1], [3.06, 3.08, 38.99], [3.06, 6.19, 36.2], [3.06, 3.08, 36.09], [3.06, 6.19, 33.9], [1.49, 4.62, 33.88], [4.63, 4.62, 33.9], [3.07, 3.09, 31.64], [3.06, 6.18, 31.71], [6.18, 3.08, 51.0], [6.17, 6.18, 50.91], [6.17, 3.08, 48.7], [1.51, 4.64, 48.68], [4.61, 4.63, 48.69], [6.17, 6.19, 46.51], [6.17, 3.08, 46.4], [6.17, 6.19, 43.61], [6.17, 3.08, 43.49], [6.17, 6.19, 41.3], [4.62, 4.63, 41.3], [1.5, 4.63, 41.3], [6.17, 3.08, 39.1], [6.17, 6.19, 38.99], [6.17, 3.08, 36.2], [6.17, 6.19, 36.09], [6.17, 3.08, 33.93], [4.63, 1.54, 33.88], [1.49, 1.54, 33.9], [6.18, 6.19, 31.62], [6.18, 3.08, 31.41]], "largest_force_eV_per_A": 0.031}, "notes_on_the_results": {"known_limit": "Our DFT code often warns that a k-mesh, which is shifted off Γ, lacks the crystal's symmetry. For 107 bulk crystals with that warning, the HSE06 gaps were within 0.1 eV of VASP's. Its effect on the slabs is untested. ", "warnings": ["Cu₂CdSnTe₄'s bare levels, and so the dipole, are those of its partly filled plane, and may be far from a real surface's. So may the line-up, where the crystals hardly bond.", "Alone, the slab of Cu₂CdSnTe₄ has rearranged, moving an atom of Cu by 1.3 Å. Its bare levels are that slab's, and the work is measured against it."]}, "run_times": ["structure search with the learned potential PET-MAD and D3 (74 atoms): 159 s on 16 vCPUs (AMD EPYC).", "r²SCAN+rVV10 potentials and edges of a bulk crystal in our DFT code, 2 runs (7 to 8 atoms): 8 to 9 s each on 16 vCPUs (AMD EPYC).", "HSE06 band edges of a bulk crystal in our DFT code, 2 runs (7 to 8 atoms): 9 to 22 s each on 16 vCPUs (Intel Xeon).", "r²SCAN+rVV10 relaxation of a slab in our DFT code, 3 runs (32 to 74 atoms): 76 to 273 s each on 16 vCPUs (Intel Xeon).", "r²SCAN+rVV10 single point of a slab in our DFT code, 3 runs (32 to 74 atoms): 20 to 246 s each on 16 vCPUs (Intel Xeon)."]}